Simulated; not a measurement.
{"subject": "Diffusion of Ge along the coincidence interface of Cu(111) with N-terminated TiN(111)", "series": ["Solutes and the host's own atoms diffusing along the coincidence interface of Cu(111) with N-terminated TiN(111), in which the moving element changes", "Diffusion of Ge along interfaces of Cu (fcc), in which the liner or cap changes"], "method": "Plane-wave PAW r²SCAN, at a cutoff of 510 eV, with no spin–orbit coupling, zero-point energy, tunnelling or entropy. The periodic cell has 147 sites and one defect, 8.8 Å from its images. Its size is fixed, as are the atoms at its second interface, 14.0 Å away through the Cu and 8.9 Å on the other side. The perfect crystal's cell has 108 sites, and meshes that are about as dense. A learned potential proposed the defect's forms and the hops between them, some of several atoms at once, from 4.5 Å into the Cu, where heights are negative, to 1.0 Å beyond the interface. The guest wasn't tried on the sites of the TiN or inside that, where it may lie lower. An optimiser of ours then relaxed on r²SCAN's forces the forms that might be lowest, and the forms and saddles of the lowest routes, aiming at 0.03 eV/Å, on 6 k-points and with a Gaussian smearing of 0.25 eV. Those runs had no spin. Hops in which atoms pass from site to site in a ring round the cell were left out. Each relaxed hop was traced from end to end, in steps that move no atom by more than about 1 Å, so a short one may have no points but its ends and its top. No frequencies were calculated. Each energy is a single point on 36 k-points, with a search for lower electronic states, extrapolated from a smearing of 0.15 eV. There the program solves a few k-points and interpolates to the rest, and the search's trials take a coarser mesh. The other methods are such single points on r²SCAN's deciding structures, on 36 k-points, scaled to their own volume of Cu: PBEsol (480 eV, lengths × 0.9964) and RPBE (480 eV, lengths × 1.0269). Lengths, charges and moments are r²SCAN's. A route is a chain of hops that carries Ge on without end, at least partly along the named direction, and its migration barrier is its highest point over that defect's lowest form. A guest and its vacancy or extra atom travel together, within about half the cell's width, so routes on which they part are left out. Each activation energy counts from the lowest state in its own cell, so where the interface binds the mover it can have a higher one than the crystal and still carry more. An activation energy adds the cost of forming that defect from the lowest state of Ge in the same cell, with the host's atoms taken from or given to the perfect crystal.", "known_errors": "In random cases without a gap, a second search, twice as hard and on another potential, changed the easiest direction's value by 0.03 eV on average (2% of the mean value), and by over 0.1 eV in 4 of 32, and the other direction's by 0.02 eV on average (1% of the mean value), and by over 0.1 eV in 3 of 32. In tests, mostly of metals' grain boundaries, a new search in a cell of about twice the area changed the easiest direction's value by 0.15 eV on average (8% of the mean value), and by over 0.1 eV in 7 of 12, and the other direction's by 0.13 eV on average (6% of the mean value), and by over 0.1 eV in 3 of 11. One ordered boundary or interface at 0 K isn't a real one, which is more disordered and has many routes.", "lab_check": "This sort missed its lab check, of activation energies along wires' interfaces. Differences between liners or caps were off by 0.39 eV, or 128% of their measured size. Real liners and caps are often amorphous, and ours are crystals.", "clean_interface": {"method": "r²SCAN", "surface_cells_of_wire_and_partner": [4, 3], "angle_between_their_shortest_lattice_vectors_deg": 30.0, "wire_strain_percent": 0, "partner_principal_strains_percent": [-2.4, -2.4], "wire_thickness_A": 14.0, "partner_thickness_A": 8.9, "wire_atoms_in_a_full_layer": 12, "wire_atoms_added_at_the_interface": 0, "wires_outer_layers": [{"atoms": 12, "spacing_from_the_partners_first_layer_A": 1.69}], "pairs_across_the_interface": {"Cu-N": {"shortest_A": 1.9, "within_2.44_A": {"pairs_per_nm2": 31.6, "mean_A": 2.13}}, "Cu-Ti": {"shortest_A": 2.81, "within_3.5_A": {"pairs_per_nm2": 27.1, "mean_A": 3.06}}}, "work_of_separation_J_m2": 2.07, "work_of_parting_one_layer_within_the_wire_J_m2": 3.47, "found_by": "learned potentials' searches over translations and the number of the wire's atoms, with the lowest forms relaxed in r²SCAN. The orientation and termination were chosen, and the interface was kept sharp."}, "in_the_perfect_crystal": [{"defect": "Ge on a site", "searched": {"PET-MAD": {"starts": 5, "forms": 1}, "r²SCAN": {"forms": 1}}, "forms": [{"form": "A", "Ge": {"neighbours_A": {"Cu": [2.55, 2.55, 2.55, 2.55, 2.55, 2.55, 2.55, 2.55, 2.55, 2.55, 2.55, 2.55]}, "next_atom_beyond_those_A": 3.59, "Voronoi_volume_A3": 11.8, "from_the_nearest_Cu_site_A": 0.0, "Bader_charge_e": -0.04}, "over_the_lowest_form_eV": {"r²SCAN": 0.0}}], "lowest_form_over_the_lowest_state_of_Ge_here_eV": {"r²SCAN": 0.0, "PBEsol": 0.0, "RPBE": 0.0}}, {"defect": "Ge in place of Cu, with one Cu vacancy", "searched": {"PET-MAD": {"starts": 20, "forms": 6, "paths": 10}, "r²SCAN": {"forms": 1, "paths": 2, "further_tops_looked_at": 2}}, "forms": [{"form": "A", "Ge": {"neighbours_A": {"Cu": [2.5, 2.5, 2.5, 2.5, 2.54, 2.54, 2.58, 2.58, 2.58, 2.58, 2.6]}, "next_atom_beyond_those_A": 3.53, "Voronoi_volume_A3": 12.6, "from_the_nearest_Cu_site_A": 0.07, "Bader_charge_e": -0.03}, "emptiest_Cu_site_before_it_was_emptied": {"neighbours_A": {"Cu": [2.53, 2.53, 2.53, 2.53, 2.53, 2.53, 2.53, 2.53, 2.53, 2.53, 2.53, 2.53]}, "next_atom_beyond_those_A": 3.58, "Voronoi_volume_A3": 11.4}, "nearest_atom_to_that_site_now_A": 2.45, "Ge_to_that_A": 2.45, "over_the_lowest_form_eV": {"r²SCAN": 0.0}}], "lowest_form_over_the_lowest_state_of_Ge_here_eV": {"r²SCAN": 0.95, "PBEsol": 1.05, "RPBE": 0.84}, "main_hops": [{"hop": 1, "between_forms": ["A", "A"], "atoms_that_move_A": [["Ge", 2.38]], "Ge_at_the_top": {"neighbours_A": {"Cu": [2.33, 2.33, 2.33, 2.33, 2.76, 2.76, 2.76, 2.76]}, "next_atom_beyond_those_A": 3.33, "Voronoi_volume_A3": 14.6, "Bader_charge_e": 0.11}, "top_over_its_two_ends_eV": {"r²SCAN": [0.59, 0.59]}, "top_over_the_lowest_form_eV": {"r²SCAN": 0.59}}, {"hop": 2, "between_forms": ["A", "A"], "atoms_that_move_A": [["Cu", 2.5]], "Cu_at_the_top": {"neighbours_A": {"Cu": [2.32, 2.34, 2.35, 2.71, 2.71, 2.76, 2.76], "Ge": [2.34]}, "next_atom_beyond_those_A": 3.29, "Voronoi_volume_A3": 14.5, "Bader_charge_e": 0.08}, "top_over_its_two_ends_eV": {"r²SCAN": [0.8, 0.8]}, "top_over_the_lowest_form_eV": {"r²SCAN": 0.8}}], "lowest_route_in_any_direction": {"hops_in_a_repeat": 4, "repeat_A": 2.53, "highest_hop": 2, "migration_barrier_eV": {"r²SCAN": 0.8, "PBEsol": 0.82, "RPBE": 0.68}}}, {"defect": "Ge as an interstitial, or on a site beside an interstitial Cu atom", "not_calculated": "The learned potential put this defect's forms, and any routes that it found, over 1 eV above another's."}], "at_the_interface": [{"defect": "Ge on a site", "searched": {"PET-MAD": {"starts": 20, "forms": 5}, "r²SCAN": {"forms": 3}}, "forms": [{"form": "A", "Ge": {"height_A": -2.91, "neighbours_A": {"Cu": [2.44, 2.53, 2.53, 2.54, 2.54, 2.54, 2.55, 2.55, 2.57, 2.58, 2.58, 2.59]}, "next_atom_beyond_those_A": 3.57, "Voronoi_volume_A3": 11.6, "from_the_nearest_Cu_site_A": 0.01, "Bader_charge_e": -0.02}, "over_the_lowest_form_eV": {"r²SCAN": 0.0}}, {"form": "B", "Ge": {"height_A": -2.85, "neighbours_A": {"Cu": [2.54, 2.54, 2.54, 2.54, 2.54, 2.54, 2.55, 2.56, 2.56, 2.58, 2.59, 2.59]}, "next_atom_beyond_those_A": 3.49, "Voronoi_volume_A3": 11.8, "from_the_nearest_Cu_site_A": 0.01, "Bader_charge_e": -0.02}, "over_the_lowest_form_eV": {"r²SCAN": 0.05}}, {"form": "C", "Ge": {"height_A": -0.97, "neighbours_A": {"N": [1.9], "Cu": [2.46, 2.46, 2.46, 2.51, 2.52, 2.52, 2.57, 2.57, 2.58]}, "next_atom_beyond_those_A": 3.37, "Voronoi_volume_A3": 10.8, "from_the_nearest_Cu_site_A": 0.02, "Bader_charge_e": 0.41}, "over_the_lowest_form_eV": {"r²SCAN": 0.1}}], "lowest_form_over_the_lowest_state_of_Ge_here_eV": {"r²SCAN": 0.0, "PBEsol": 0.0, "RPBE": 0.04}}, {"defect": "Ge in place of Cu, with one Cu vacancy", "searched": {"PET-MAD": {"starts": 96, "forms": 70, "paths": 154}, "r²SCAN": {"forms": 13, "paths": 11, "further_tops_looked_at": 5}}, "forms": [{"form": "A", "Ge": {"height_A": -2.87, "neighbours_A": {"Cu": [2.42, 2.5, 2.5, 2.52, 2.54, 2.55, 2.56, 2.56, 2.57, 2.57, 2.6]}, "next_atom_beyond_those_A": 3.54, "Voronoi_volume_A3": 12.4, "from_the_nearest_Cu_site_A": 0.04, "Bader_charge_e": -0.02}, "emptiest_Cu_site_before_it_was_emptied": {"height_A": -0.81, "neighbours_A": {"N": [2.17, 2.18]}, "next_atom_beyond_those_A": 2.51, "Voronoi_volume_A3": 10.9}, "nearest_atom_to_that_site_now_A": 2.2, "Ge_to_that_A": 2.52, "over_the_lowest_form_eV": {"r²SCAN": 0.0}}, {"form": "B", "Ge": {"height_A": -2.87, "neighbours_A": {"Cu": [2.41, 2.49, 2.51, 2.52, 2.55, 2.55, 2.56, 2.56, 2.56, 2.58, 2.61]}, "next_atom_beyond_those_A": 3.54, "Voronoi_volume_A3": 12.4, "from_the_nearest_Cu_site_A": 0.05, "Bader_charge_e": -0.02}, "emptiest_Cu_site_before_it_was_emptied": {"height_A": -0.81, "neighbours_A": {"N": [2.17, 2.18]}, "next_atom_beyond_those_A": 2.51, "Voronoi_volume_A3": 10.9}, "nearest_atom_to_that_site_now_A": 2.2, "Ge_to_that_A": 2.5, "over_the_lowest_form_eV": {"r²SCAN": 0.01}}, {"form": "C", "Ge": {"height_A": -2.79, "neighbours_A": {"Cu": [2.49, 2.5, 2.5, 2.51, 2.53, 2.55, 2.56, 2.58, 2.61, 2.61, 2.62]}, "next_atom_beyond_those_A": 3.43, "Voronoi_volume_A3": 12.7, "from_the_nearest_Cu_site_A": 0.07, "Bader_charge_e": -0.02}, "emptiest_Cu_site_before_it_was_emptied": {"height_A": -0.81, "neighbours_A": {"N": [2.17, 2.18]}, "next_atom_beyond_those_A": 2.51, "Voronoi_volume_A3": 10.9}, "nearest_atom_to_that_site_now_A": 2.19, "Ge_to_that_A": 2.45, "over_the_lowest_form_eV": {"r²SCAN": 0.03}}, {"form": "D", "Ge": {"height_A": -0.94, "neighbours_A": {"N": [1.92]}, "next_atom_beyond_those_A": 2.37, "Voronoi_volume_A3": 12.4, "from_the_nearest_Cu_site_A": 0.61, "Bader_charge_e": 0.56}, "emptiest_Cu_site_before_it_was_emptied": {"height_A": -0.81, "neighbours_A": {"N": [2.17, 2.18]}, "next_atom_beyond_those_A": 2.51, "Voronoi_volume_A3": 10.9}, "nearest_atom_to_that_site_now_A": 2.06, "Ge_to_that_A": 2.06, "over_the_lowest_form_eV": {"r²SCAN": 0.57}}, {"form": "E", "Ge": {"height_A": -0.98, "neighbours_A": {"N": [1.91]}, "next_atom_beyond_those_A": 2.37, "Voronoi_volume_A3": 12.7, "from_the_nearest_Cu_site_A": 0.77, "Bader_charge_e": 0.56}, "emptiest_Cu_site_before_it_was_emptied": {"height_A": -0.81, "neighbours_A": {"N": [2.17, 2.18]}, "next_atom_beyond_those_A": 2.51, "Voronoi_volume_A3": 10.9}, "nearest_atom_to_that_site_now_A": 1.92, "Ge_to_that_A": 1.92, "over_the_lowest_form_eV": {"r²SCAN": 0.61}}, {"form": "F", "Ge": {"height_A": -0.73, "neighbours_A": {"N": [2.04, 2.08]}, "next_atom_beyond_those_A": 2.43, "Voronoi_volume_A3": 11.6, "from_the_nearest_Cu_site_A": 0.12, "Bader_charge_e": 0.75}, "emptiest_Cu_site_before_it_was_emptied": {"height_A": -0.81, "neighbours_A": {"N": [2.17, 2.18]}, "next_atom_beyond_those_A": 2.51, "Voronoi_volume_A3": 10.9}, "nearest_atom_to_that_site_now_A": 2.19, "Ge_to_that_A": 2.44, "over_the_lowest_form_eV": {"r²SCAN": 0.67}}, {"form": "G", "Ge": {"height_A": -0.75, "neighbours_A": {"N": [2.07, 2.08]}, "next_atom_beyond_those_A": 2.45, "Voronoi_volume_A3": 11.1, "from_the_nearest_Cu_site_A": 0.08, "Bader_charge_e": 0.72}, "emptiest_Cu_site_before_it_was_emptied": {"height_A": -0.81, "neighbours_A": {"N": [2.17, 2.18]}, "next_atom_beyond_those_A": 2.51, "Voronoi_volume_A3": 10.9}, "nearest_atom_to_that_site_now_A": 2.19, "Ge_to_that_A": 5.03, "over_the_lowest_form_eV": {"r²SCAN": 0.86}}], "lowest_form_over_the_lowest_state_of_Ge_here_eV": {"r²SCAN": 0.03, "PBEsol": 0.21, "RPBE": 0.0}, "main_hops": [{"hop": 1, "between_forms": ["D", "F"], "atoms_that_move_A": [["Ge", 1.99]], "Ge_at_the_top": {"height_A": -0.97, "neighbours_A": {"N": [1.87]}, "next_atom_beyond_those_A": 2.28, "Voronoi_volume_A3": 13.7, "Bader_charge_e": 0.63}, "top_over_its_two_ends_eV": {"r²SCAN": [0.21, 0.12]}, "top_over_the_lowest_form_eV": {"r²SCAN": 0.79}}, {"hop": 2, "between_forms": ["F", "G"], "atoms_that_move_A": [["Cu", 2.18]], "Cu_at_the_top": {"height_A": -0.97, "neighbours_A": {"N": [1.89]}, "next_atom_beyond_those_A": 2.3, "Voronoi_volume_A3": 13.4, "Bader_charge_e": 0.3}, "top_over_its_two_ends_eV": {"r²SCAN": [0.39, 0.2]}, "top_over_the_lowest_form_eV": {"r²SCAN": 1.06}}, {"hop": 3, "between_forms": ["one that isn't listed", "one that isn't listed"], "atoms_that_move_A": [["Cu", 2.36]], "Cu_at_the_top": {"height_A": -0.96, "neighbours_A": {"N": [1.88]}, "next_atom_beyond_those_A": 2.33, "Voronoi_volume_A3": 13.6, "Bader_charge_e": 0.31}, "top_over_the_lowest_form_eV": {"r²SCAN": 1.08}}, {"hop": 4, "between_forms": ["one that isn't listed", "one that isn't listed"], "atoms_that_move_A": [["Cu", 2.49]], "Cu_at_the_top": {"height_A": -0.87, "neighbours_A": {"N": [1.93], "Cu": [2.31, 2.33, 2.36]}, "next_atom_beyond_those_A": 2.62, "Voronoi_volume_A3": 13.4, "Bader_charge_e": 0.34}, "top_over_the_lowest_form_eV": {"r²SCAN": 1.09}}, {"hop": 5, "between_forms": ["E", "G"], "atoms_that_move_A": [["Cu", 2.5]], "Cu_at_the_top": {"height_A": -0.89, "neighbours_A": {"N": [1.92]}, "next_atom_beyond_those_A": 2.31, "Voronoi_volume_A3": 13.4, "Bader_charge_e": 0.33}, "top_over_its_two_ends_eV": {"r²SCAN": [0.54, 0.3]}, "top_over_the_lowest_form_eV": {"r²SCAN": 1.15}}], "lowest_route_along_[-101]": {"hops_in_a_repeat": 15, "repeat_A": {"[-101]": 5.06, "[1-21]": 0.0}, "highest_hop": 5, "migration_barrier_eV": {"r²SCAN": 1.15, "PBEsol": 1.05, "RPBE": 0.82}}, "lowest_route_along_[1-21]": {"hops_in_a_repeat": 15, "repeat_A": {"[-101]": 2.53, "[1-21]": 4.38}, "highest_hop": 5, "migration_barrier_eV": {"r²SCAN": 1.15, "PBEsol": 1.05, "RPBE": 0.82}}}, {"defect": "Ge as an interstitial, or on a site beside an interstitial Cu atom", "not_calculated": "The learned potential put this defect's forms, and any routes that it found, over 1 eV above another's."}], "result": {"in the perfect crystal": {"carried_in_r²SCAN_by": "Ge in place of Cu, with one Cu vacancy", "activation_energy_eV": {"r²SCAN": 1.75, "PBEsol": 1.88, "RPBE": 1.52}}, "along [-101]": {"carried_in_r²SCAN_by": "Ge in place of Cu, with one Cu vacancy", "activation_energy_eV": {"r²SCAN": 1.18, "PBEsol": 1.26, "RPBE": 0.82}}, "along [1-21]": {"carried_in_r²SCAN_by": "Ge in place of Cu, with one Cu vacancy", "activation_energy_eV": {"r²SCAN": 1.18, "PBEsol": 1.26, "RPBE": 0.82}}, "segregation_energy_eV_negative_if_bound": {"r²SCAN": 0.06, "PBEsol": 0.03, "RPBE": 0.0}, "easiest_top_over_the_lowest_state_in_the_perfect_crystal_eV": {"r²SCAN": 1.24, "PBEsol": 1.29, "RPBE": 0.83}, "easiest_direction_less_the_perfect_crystal_eV": {"r²SCAN": -0.57, "PBEsol": -0.62, "RPBE": -0.69}, "agreement": "The methods agree on the sign. In r²SCAN, PBEsol and RPBE the activation energy is lower along the interface. They span 0.12 eV, or 17% of the largest.", "with_the_segregation_energy_counted": {"about": "That difference plus the segregation energy is the change in the activation energy of the flux of Ge, while it's dilute and in equilibrium with the perfect crystal. A strongly bound one soon fills its sites, and then gains less.", "easiest_direction_less_the_perfect_crystal_eV": {"r²SCAN": -0.51, "PBEsol": -0.59, "RPBE": -0.69}, "agreement": "The methods agree on the sign. In r²SCAN, PBEsol and RPBE that flux has a lower activation energy along the interface. They span 0.18 eV, or 26% of the largest."}, "log10_rates": {"about": "The common logarithm of (kT/h) exp(−E/kT), per second, with that activation energy as E. The prefactor is assumed, and entropies and correlation are left out, so it may be off by a few powers of ten.", "at_100_C": {"easiest direction": {"r²SCAN": -3.0, "PBEsol": -4.1, "RPBE": 1.8, "spread": 5.9}, "perfect crystal": {"r²SCAN": -10.7, "PBEsol": -12.5, "RPBE": -7.6, "spread": 4.9}}, "at_400_C": {"easiest direction": {"r²SCAN": 4.3, "PBEsol": 3.7, "RPBE": 7.0, "spread": 3.3}, "perfect crystal": {"r²SCAN": 0.0, "PBEsol": -0.9, "RPBE": 1.8, "spread": 2.7}}}}, "structures": {"of": "Ge in place of Cu, with one Cu vacancy, at the interface, relaxed in r²SCAN", "cell_A": [[7.5849, 4.3791, 0.0], [-7.5849, 4.3791, 0.0], [0.0, 0.0, 22.9093]], "interface_at_z_A": 11.45, "symbols": "Ti Ti Ti N N N Ti Ti Ti N N N Ti Ti Ti N N N Cu Cu Cu Cu Cu Cu Cu Cu Cu Cu Cu Cu N N N Ti Ti Ti N N N Ti Ti Ti N N N N N N Ti Ti Ti N N N Ti Ti Ti N N N N N N Ti Ti Ti N N N Ti Ti Ti N N N Cu Cu Cu Cu Cu Cu Cu Cu Cu Cu Cu Cu Cu Cu Cu Cu Cu Cu Cu Cu Cu Cu Cu Cu Cu Cu Cu Cu Cu Cu Cu Cu Cu Cu Cu Cu Cu Cu Cu Cu Cu Cu Cu Cu Cu Cu Cu Cu Cu Cu Cu Cu Cu Cu Cu Cu Cu Cu Cu Cu Cu Cu Cu Cu Cu Cu Cu Cu Cu Cu Ge", "lowest_form_A": [[1.69, 2.92, 18.44], [1.68, 0.01, 18.44], [4.21, 1.46, 18.44], [-0.0, 2.92, 19.38], [5.05, 0.01, 19.52], [2.52, 1.47, 19.52], [-0.84, 7.3, 18.44], [-0.85, 4.39, 18.44], [1.68, 5.84, 18.44], [-2.53, 7.3, 19.38], [2.52, 4.38, 19.52], [-0.0, 5.84, 19.52], [4.22, 7.3, 18.44], [4.21, 4.39, 18.44], [6.73, 5.84, 18.44], [2.52, 7.3, 19.38], [7.58, 4.38, 19.52], [5.05, 5.84, 19.52], [-0.0, 2.92, 21.28], [1.27, 0.71, 21.13], [3.8, 0.76, 21.13], [2.5, 2.93, 21.13], [-2.53, 7.3, 21.28], [-1.26, 5.09, 21.13], [1.27, 5.14, 21.13], [-0.03, 7.31, 21.13], [2.52, 7.3, 21.28], [3.8, 5.09, 21.13], [6.33, 5.14, 21.13], [5.03, 7.31, 21.13], [0.0, 2.93, 12.39], [5.06, 0.01, 12.26], [2.52, 1.43, 12.26], [3.38, 0.01, 13.35], [0.86, 1.46, 13.32], [3.34, 2.93, 13.23], [1.68, 0.01, 14.66], [4.21, 1.47, 14.65], [1.69, 2.93, 14.65], [2.53, 1.47, 15.88], [-0.01, 2.93, 15.88], [5.06, 0.0, 15.89], [0.84, 1.47, 17.11], [3.36, 2.92, 17.11], [3.37, 0.01, 17.12], [-2.52, 7.3, 12.38], [2.52, 4.42, 12.26], [-0.0, 5.85, 12.26], [0.86, 4.39, 13.32], [-1.68, 5.84, 13.35], [0.84, 7.31, 13.34], [-0.84, 4.39, 14.66], [1.68, 5.85, 14.67], [-0.84, 7.31, 14.66], [-0.01, 5.84, 15.89], [-2.54, 7.3, 15.88], [2.53, 4.38, 15.88], [-1.69, 5.84, 17.12], [0.84, 7.3, 17.12], [0.84, 4.39, 17.11], [2.53, 7.3, 12.4], [7.58, 4.38, 12.25], [5.06, 5.85, 12.27], [5.9, 4.4, 13.35], [3.38, 5.85, 13.35], [5.9, 7.31, 13.34], [4.21, 4.38, 14.65], [6.74, 5.84, 14.66], [4.22, 7.31, 14.67], [5.06, 5.85, 15.89], [2.53, 7.3, 15.9], [7.58, 4.39, 15.89], [3.37, 5.84, 17.12], [5.9, 7.3, 17.12], [5.9, 4.39, 17.12], [1.26, 2.18, 0.32], [2.53, 0.01, 0.32], [5.05, 0.0, 0.27], [3.77, 2.19, 0.32], [2.52, 1.46, 2.38], [1.26, 3.66, 2.37], [-1.27, 3.66, 2.37], [-0.01, 1.46, 2.37], [1.25, 0.73, 4.44], [-0.01, 2.92, 4.44], [2.52, 2.92, 4.43], [3.78, 0.73, 4.44], [2.52, 0.0, 6.5], [1.25, 2.18, 6.49], [3.79, 2.18, 6.5], [5.04, 0.0, 6.49], [2.52, 1.47, 8.62], [-0.03, 1.42, 8.57], [-1.32, 3.66, 8.57], [3.72, 0.78, 10.68], [1.26, 0.78, 10.68], [-0.0, 2.92, 10.51], [-1.27, 6.56, 0.32], [-0.0, 4.39, 0.32], [2.52, 4.38, 0.27], [1.24, 6.57, 0.32], [-0.01, 5.84, 2.38], [-1.27, 8.03, 2.37], [-3.8, 8.04, 2.37], [-2.54, 5.84, 2.37], [-1.27, 5.11, 4.44], [-2.53, 7.3, 4.44], [-0.01, 7.3, 4.44], [1.25, 5.11, 4.44], [-0.02, 4.39, 6.51], [-1.27, 6.56, 6.51], [1.25, 6.58, 6.5], [2.52, 4.39, 6.48], [-1.28, 8.02, 8.57], [-0.02, 5.85, 8.62], [-2.56, 5.83, 8.57], [-3.8, 8.04, 8.56], [0.01, 7.3, 10.67], [1.25, 5.06, 10.68], [-1.32, 5.14, 10.67], [-2.58, 7.31, 10.5], [3.79, 6.56, 0.32], [5.06, 4.39, 0.32], [7.58, 4.38, 0.27], [6.3, 6.57, 0.32], [5.05, 5.84, 2.39], [3.79, 8.03, 2.37], [1.25, 8.03, 2.37], [2.52, 5.84, 2.37], [3.79, 5.12, 4.44], [2.52, 7.3, 4.44], [5.05, 7.3, 4.44], [6.32, 5.11, 4.43], [5.05, 4.39, 6.5], [3.78, 6.57, 6.52], [6.3, 6.56, 6.51], [7.57, 4.38, 6.49], [3.78, 8.05, 8.58], [5.02, 5.83, 8.63], [2.52, 5.84, 8.58], [1.24, 8.05, 8.57], [5.05, 7.3, 10.68], [6.29, 5.1, 10.67], [3.73, 5.08, 10.7], [2.52, 7.3, 10.51], [1.28, 3.64, 8.59]], "top_of_the_easiest_route_A": [[1.69, 2.92, 18.44], [1.68, 0.01, 18.44], [4.21, 1.46, 18.44], [-0.0, 2.92, 19.38], [5.05, 0.01, 19.52], [2.52, 1.47, 19.52], [-0.84, 7.3, 18.44], [-0.85, 4.39, 18.44], [1.68, 5.84, 18.44], [-2.53, 7.3, 19.38], [2.52, 4.38, 19.52], [-0.0, 5.84, 19.52], [4.22, 7.3, 18.44], [4.21, 4.39, 18.44], [6.73, 5.84, 18.44], [2.52, 7.3, 19.38], [7.58, 4.38, 19.52], [5.05, 5.84, 19.52], [-0.0, 2.92, 21.28], [1.27, 0.71, 21.13], [3.8, 0.76, 21.13], [2.5, 2.93, 21.13], [-2.53, 7.3, 21.28], [-1.26, 5.09, 21.13], [1.27, 5.14, 21.13], [-0.03, 7.31, 21.13], [2.52, 7.3, 21.28], [3.8, 5.09, 21.13], [6.33, 5.14, 21.13], [5.03, 7.31, 21.13], [-0.0, 2.93, 12.38], [5.05, 0.04, 12.27], [2.52, 1.48, 12.29], [3.37, 0.02, 13.34], [0.83, 1.46, 13.35], [3.37, 2.91, 13.41], [1.68, 0.0, 14.66], [4.2, 1.46, 14.67], [1.67, 2.92, 14.68], [2.51, 1.46, 15.9], [-0.01, 2.92, 15.89], [5.05, 0.01, 15.88], [0.83, 1.46, 17.12], [3.36, 2.92, 17.12], [3.37, 0.0, 17.11], [-2.55, 7.31, 12.4], [2.5, 4.34, 12.24], [-0.01, 5.84, 12.29], [0.82, 4.38, 13.38], [-1.69, 5.86, 13.35], [0.84, 7.31, 13.33], [-0.86, 4.38, 14.66], [1.68, 5.84, 14.65], [-0.85, 7.31, 14.67], [0.0, 5.84, 15.89], [-2.53, 7.3, 15.9], [2.52, 4.39, 15.9], [-1.69, 5.84, 17.12], [0.83, 7.3, 17.12], [0.84, 4.39, 17.12], [2.53, 7.3, 12.38], [7.58, 4.39, 12.26], [5.06, 5.83, 12.28], [5.89, 4.39, 13.32], [3.37, 5.83, 13.3], [5.88, 7.33, 13.28], [4.2, 4.39, 14.66], [6.73, 5.85, 14.66], [4.21, 7.3, 14.64], [5.04, 5.84, 15.88], [2.51, 7.3, 15.88], [7.58, 4.38, 15.89], [3.37, 5.84, 17.11], [5.89, 7.3, 17.11], [5.89, 4.39, 17.12], [1.28, 2.19, 0.31], [2.54, 0.02, 0.31], [5.06, 0.01, 0.27], [3.78, 2.2, 0.31], [2.54, 1.48, 2.38], [1.28, 3.67, 2.36], [-1.25, 3.67, 2.36], [0.02, 1.48, 2.36], [1.29, 0.76, 4.43], [0.04, 2.95, 4.42], [2.56, 2.95, 4.42], [3.82, 0.75, 4.43], [2.56, 0.02, 6.49], [1.32, 2.22, 6.5], [3.83, 2.21, 6.48], [5.08, 0.02, 6.49], [1.28, 3.72, 8.54], [2.61, 1.47, 8.57], [0.05, 1.5, 8.53], [-1.26, 3.68, 8.55], [3.86, 0.62, 10.67], [1.37, 0.97, 10.65], [0.01, 3.01, 10.49], [-1.25, 6.57, 0.31], [0.01, 4.4, 0.31], [2.53, 4.39, 0.27], [1.25, 6.58, 0.32], [0.01, 5.85, 2.38], [-1.25, 8.04, 2.36], [-3.78, 8.05, 2.36], [-2.52, 5.85, 2.36], [-1.25, 5.12, 4.43], [-2.5, 7.31, 4.41], [0.02, 7.32, 4.43], [1.29, 5.13, 4.44], [0.02, 4.42, 6.49], [-1.23, 6.59, 6.49], [1.29, 6.59, 6.52], [2.56, 4.42, 6.5], [-1.21, 8.06, 8.53], [0.02, 5.88, 8.63], [-2.49, 5.83, 8.56], [-3.71, 8.1, 8.48], [-0.06, 7.4, 10.66], [1.19, 5.25, 10.7], [-1.3, 5.13, 10.68], [-2.55, 7.36, 10.49], [3.8, 6.57, 0.31], [5.07, 4.4, 0.31], [7.59, 4.39, 0.27], [6.31, 6.58, 0.31], [5.07, 5.86, 2.37], [3.8, 8.04, 2.37], [1.27, 8.05, 2.37], [2.54, 5.85, 2.37], [3.81, 5.13, 4.42], [2.54, 7.32, 4.44], [5.08, 7.32, 4.42], [6.35, 5.13, 4.4], [5.11, 4.4, 6.43], [3.82, 6.59, 6.49], [6.38, 6.61, 6.45], [7.62, 4.41, 6.46], [3.84, 8.0, 8.6], [5.17, 5.85, 8.44], [2.59, 5.88, 8.63], [1.27, 8.1, 8.53], [4.33, 6.28, 10.56], [6.41, 5.16, 10.62], [2.35, 7.46, 10.5], [2.65, 3.29, 10.56]]}, "run_times": ["search for forms and paths on the learned potential PET-MAD, 16 runs (107 to 147 atoms): 2 to 4,764 s each on 8 vCPUs (AMD EPYC, Intel Xeon).", "search for forms and paths on the learned potential PET-MAD, 2 runs (146 to 148 atoms): 1,366 to 8,243 s each on 16 vCPUs (AMD EPYC).", "force constants on the learned potential PET-MAD, from which DFT's optimiser starts, 10 runs (146 to 147 atoms): 64 to 237 s each on 8 vCPUs (AMD EPYC, Intel Xeon).", "r²SCAN relaxations of forms, paths and saddles in the DFT code, 15 runs (146 to 147 atoms): 10 to 111 s each on one H100.", "r²SCAN single point, with a search for lower electronic states, in the DFT code, 21 runs (107 to 147 atoms): 37 to 55 s each on one H100.", "PBEsol stresses of the perfect crystal, for its lattice, in the DFT code (1 atoms): 4 s on 16 vCPUs (AMD EPYC).", "PBEsol single point, with a search for lower electronic states, in the DFT code, 10 runs (107 to 147 atoms): 22 to 40 s each on one H100.", "RPBE stresses of the perfect crystal, for its lattice, in the DFT code (1 atoms): 5 s on 16 vCPUs (AMD EPYC).", "RPBE single point, with a search for lower electronic states, in the DFT code, 10 runs (107 to 147 atoms): 24 to 43 s each on one H100.", "r²SCAN relaxations of forms, paths and saddles in the DFT code, 4 runs (107 to 108 atoms): 306 to 628 s each on 8 vCPUs (AMD EPYC 9755)."]}